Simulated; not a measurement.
{"property": "how strain changes a point defect's energies", "host": "zinc-blende GaAs", "formula": "GaAs", "defect": "an interstitial O", "symbol": "O_i", "method": "Plane-wave PAW DFT, in a supercell of 256 sites with one k-point away from Γ, Gaussian smearing of 0.01 eV and no symmetry, at 0 K and without vibrations, dispersion or spin–orbit coupling. Each charge starts from its own lowest site, structure and spin, which a search of many sites, rebonded shapes and random moves had found in r²SCAN and HSE06, without strain. HSE06 relaxed the atoms to 0.005 eV/Å without strain, and to 0.01 at each strain of the series. DD-r²SCAN and r²SCAN each moved the atoms again, without strain. Each method has its own lattice and elastic constants, and its cutoff's middle is 510 eV in HSE06, 570 eV in DD-r²SCAN and 570 eV in r²SCAN. DD-r²SCAN is a dielectric-dependent global hybrid on r²SCAN, whose 8.6% of exact exchange is the inverse of r²SCAN's optical permittivity. G₀W₀ gives only the slope of the host's gap, on r²SCAN's orbitals and lattice and among 6×6×6 k-points, and warned that its gap or screening isn't converged. Each relaxed cell was searched for lower electronic states. A strained one starts from the unstrained structure and magnetic order, so another form may come lower under strain. Dipoles come from the stress less the perfect supercell's, averaged over the defect's own symmetry. Charged formation energies have Kumagai and Oba's correction, with r²SCAN's static permittivity and its slope in the strain. Their dipoles take the band edge's own slope, in place of the program's estimated offset.", "known_error": "Against measurements, and as a share of their mean size, HSE06 missed the volumes of 12 dopants in Si, Ge, GaAs and diamond by 20% on average, the pressure shifts of 16 levels in Si, Ge, GaAs and InP by 19%, and the traceless dipoles of 6 defects in Si and diamond by 26%, with every clear sign right. Most of those levels' shifts are largely the band's own. No other host was checked, and so no oxide or nitride.", "definitions": "Strain and stress are positive in tension. The conventional cell's a lies along x and its b in the plane of x and y, and tensors are listed as xx, yy, zz, yz, xz and xy. The elastic dipole is minus the formation energy's slope in the strain, with the atoms' chemical potentials fixed. The relaxation volume is that energy's slope in the pressure, where 1 Å³ is 6.24 meV/GPa. It's the crystal's change of volume at a fixed number of sites. An atom's listed neighbours are only its nearest, and may leave out bonds that are over about a tenth longer. A charged defect's values depend on where its electrons go, and have the Fermi level tied to the valence band's top unless they name the conduction band. Where a strain splits either edge, dipoles and slopes take its mean, while the series takes the highest valence state and the lowest conduction one. Under biaxial strain the crystal is a film on the named plane with a free face, and under uniaxial stress a bar along the named direction with free sides, both by linear elasticity. Slopes are for the printed orientation under each equivalent plane or direction. The series takes at each sign the one that lowers the energy most, as if the defect could turn. Each charge is oriented and turned by itself, so the difference of two charges' printed slopes needn't be a level's.", "notes": ["At a biaxial strain of +1% in HSE06, the charge 0 may have changed its form, as an atom moved 0.54 Å.", "At a biaxial strain of +2% in HSE06, the charge 0 may have changed its form, as an atom moved 0.54 Å.", "At a uniaxial strain of +1% in HSE06, the charge 0 may have changed its form, as an atom moved 0.31 Å."], "host_crystal": {"space_group": "F-43m", "a_b_c_Å": {"HSE06": [5.683, 5.683, 5.683], "DD-r²SCAN": [5.658, 5.658, 5.658], "r²SCAN": [5.668, 5.668, 5.668]}, "volume_per_atom_Å3": {"HSE06": 22.95, "DD-r²SCAN": 22.64, "r²SCAN": 22.76}, "bulk_modulus_GPa": {"HSE06": 72, "DD-r²SCAN": 75, "r²SCAN": 72}, "elastic_constants_in_HSE06_GPa": {"C11": 117, "C12": 50, "C44": 60}, "band_gap_eV": {"HSE06": 1.29, "DD-r²SCAN": 1.4, "r²SCAN": 0.96}, "gap_under_pressure_meV_per_GPa": {"HSE06": 118.0, "DD-r²SCAN": 113.3, "r²SCAN": 110.7, "G₀W₀": 123.9}, "dipole_to_add_per_unit_charge_for_the_conduction_band_in_HSE06_eV": [8.5, 8.5, 8.5, 0.0, 0.0, 0.0]}, "states": [{"charge": 0, "net_spin_μB": 0, "structure_in_HSE06": {"point_group_within_0.04_Å": "1", "in_words": "One O lies between the sites, with 1 As at 1.74 Å and 1 Ga at 1.81 Å. The host's other largest moves are As by 0.48 Å and Ga by 0.41 Å.", "nearest_atoms_Å": ["O 0.00 0.00 0.00", "As 0.47 -1.12 1.25", "Ga -1.46 0.81 -0.68"]}, "Bader_charges_and_volumes_in_HSE06": "O -1.29 e and 15.8 Å³; the perfect host's As -0.81 e and 29.4 Å³; the perfect host's Ga +0.81 e and 16.5 Å³", "elastic_dipole_eV": {"HSE06": [6.4, 6.0, 5.8, -3.3, 3.5, -3.5], "DD-r²SCAN": [6.4, 6.1, 5.9, -3.5, 3.6, -3.6], "r²SCAN": [6.3, 5.9, 5.8, -3.4, 3.5, -3.5]}, "relaxation_volume_Å3": {"HSE06": 13.5, "DD-r²SCAN": 13.2, "r²SCAN": 13.3}, "slopes_of_the_formation_energy": {"meV_per_%_of_biaxial_strain": {"(0 0 1)": {"HSE06": -75, "DD-r²SCAN": -75, "r²SCAN": -73}, "(0 1 0)": {"HSE06": -71, "DD-r²SCAN": -71, "r²SCAN": -70}, "(1 0 0)": {"HSE06": -64, "DD-r²SCAN": -65, "r²SCAN": -64}}, "meV_per_%_of_strain_under_uniaxial_stress": {"[1 1 0]": {"HSE06": 0, "DD-r²SCAN": 0, "r²SCAN": 0}, "[1 -1 0]": {"HSE06": -73, "DD-r²SCAN": -74, "r²SCAN": -71}, "[1 0 -1]": {"HSE06": 1, "DD-r²SCAN": 1, "r²SCAN": 1}, "[0 1 1]": {"HSE06": 2, "DD-r²SCAN": 3, "r²SCAN": 3}, "[0 1 -1]": {"HSE06": -66, "DD-r²SCAN": -68, "r²SCAN": -65}, "[1 0 1]": {"HSE06": -71, "DD-r²SCAN": -71, "r²SCAN": -69}}}}, {"charge": -2, "net_spin_μB": 0, "structure_in_HSE06": {"point_group_within_0.04_Å": "-43m", "in_words": "One O lies between the sites, with 4 Ga at 2.06 Å. The host's other largest moves are Ga by 0.40 Å, Ga by 0.40 Å, Ga by 0.40 Å and Ga by 0.40 Å.", "nearest_atoms_Å": ["O 0.00 0.00 0.00", "Ga 1.19 1.19 -1.19", "Ga 1.19 -1.19 1.19", "Ga -1.19 1.19 1.19", "Ga -1.19 -1.19 -1.19"]}, "Bader_charges_and_volumes_in_HSE06": "O -1.36 e and 11.7 Å³", "elastic_dipole_eV": {"HSE06": [3.5, 3.5, 3.5, 0.0, 0.0, 0.0], "DD-r²SCAN": [3.6, 3.6, 3.6, 0.0, 0.0, 0.0], "r²SCAN": [3.5, 3.5, 3.5, 0.0, 0.0, 0.0]}, "relaxation_volume_Å3": {"HSE06": 7.8, "DD-r²SCAN": 7.7, "r²SCAN": 7.7}, "relaxation_volume_with_the_Fermi_level_at_the_conduction_band_Å3": {"HSE06": -30.0, "DD-r²SCAN": -28.6, "r²SCAN": -27.8}, "slopes_of_the_formation_energy": {"meV_per_%_of_biaxial_strain": {"(0 0 1), (0 1 0), (1 0 0)": {"HSE06": -40, "DD-r²SCAN": -41, "r²SCAN": -40}}, "meV_per_%_of_strain_under_uniaxial_stress": {"[1 1 0], [1 -1 0], [1 0 -1], [0 1 1], [0 1 -1], [1 0 1]": {"HSE06": -20, "DD-r²SCAN": -20, "r²SCAN": -20}}}}], "levels": [{"transition": "(0/-2)", "notes": ["In r²SCAN it lies outside the gap."], "above_the_valence_band_eV": {"HSE06": 1.27, "DD-r²SCAN": 1.19, "r²SCAN": 0.97}, "growth_of_its_distance_from_the_valence_band_meV_per_GPa": {"HSE06": -18, "DD-r²SCAN": -17, "r²SCAN": -17}, "growth_of_its_distance_from_the_conduction_band_meV_per_GPa": {"HSE06": 136, "DD-r²SCAN": 130, "r²SCAN": 128}}], "agreement_of_the_methods": "Each of the defect's volumes and slopes has 3 methods. Of the 13 that aren't close to zero, they agree on every sign, and their range is a median 3% of the largest size. They agree on the order of the charges' volumes.", "series_in_HSE06": {"hydrostatic_pressure": {"volume_change_%": [-1.5, 0.0, 1.5], "pressure_GPa": [1.12, 0.0, -1.04], "band_gap_eV": [1.413, 1.285, 1.158], "charge_0": {"change_in_formation_energy_meV": [92, 0, -90], "mean_distance_from_O_to_its_1_nearest_As_Å": [1.741, 1.742, 1.742]}, "charge_-2": {"change_in_formation_energy_meV": [51, 0, -54], "mean_distance_from_O_to_its_4_nearest_Ga_Å": [2.056, 2.057, 2.059]}, "(0/-2)_above_the_valence_band_eV": [1.247, 1.268, 1.286], "notes": ["At +1.5%, (0/-2) lies in the conduction band, so the charge -2 isn't stable in the gap there, though the supercell holds it."]}, "biaxial_strain_on_(0 0 1)_unless_another_is_named": {"strain_%": [-2.0, -1.0, 0.0, 1.0, 2.0], "stress_GPa": [-2.67, -1.29, 0.0, 1.2, 2.32], "volume_change_per_unit_strain": 1.15, "band_gap_eV": [1.393, 1.343, 1.285, 1.115, 0.947], "rise_of_the_valence_top_beyond_its_mean_slope_meV": [83, 39, 0, 72, 139], "what_spin–orbit_coupling_would_add_to_that_rise_meV": [1, 0, 0, -30, -49], "charge_0": {"plane": ["(1 0 0)", "(1 0 0)", null, "(0 0 1)", "(0 0 1)"], "change_in_formation_energy_meV": [130, 65, 0, -80, -160], "mean_distance_from_O_to_its_1_nearest_As_Å": [1.742, 1.742, 1.742, 1.74, 1.74]}, "charge_-2": {"change_in_formation_energy_meV": [-82, -37, 0, -183, -357], "mean_distance_from_O_to_its_4_nearest_Ga_Å": [2.053, 2.056, 2.057, 2.059, 2.061]}, "(0/-2)_above_the_valence_band_eV": [1.162, 1.217, 1.268, 1.216, 1.169], "notes": ["At +1% and +2%, (0/-2) lies in the conduction band, so the charge -2 isn't stable in the gap there, though the supercell holds it."]}, "uniaxial_stress_along_[1 1 0]_unless_another_is_named": {"strain_%": [-1.0, 0.0, 1.0], "stress_GPa": [-1.25, 0.0, 1.19], "volume_change_per_unit_strain": 0.56, "band_gap_eV": [1.271, 1.285, 1.201], "rise_of_the_valence_top_beyond_its_mean_slope_meV": [60, 0, 34], "what_spin–orbit_coupling_would_add_to_that_rise_meV": [-25, 0, -7], "charge_0": {"direction": ["[0 1 1]", null, "[1 -1 0]"], "change_in_formation_energy_meV": [-3, 0, -74], "mean_distance_from_O_to_its_1_nearest_As_Å": [1.742, 1.742, 1.74]}, "charge_-2": {"change_in_formation_energy_meV": [-102, 0, -90], "mean_distance_from_O_to_its_4_nearest_Ga_Å": [2.056, 2.057, 2.058]}, "(0/-2)_above_the_valence_band_eV": [1.218, 1.268, 1.26], "notes": ["At +1%, (0/-2) lies in the conduction band, so the charge -2 isn't stable in the gap there, though the supercell holds it."]}}, "run_times": ["HSE06 relaxation and search for lower states of the perfect supercell, in the DFT code (256 atoms): 126 s on one H200.", "HSE06 relaxation and search for lower states, in the DFT code, 2 runs (257 atoms): 128 to 140 s each on one H200.", "HSE06 relaxations and searches for lower states under strain of the perfect supercell, in the DFT code (256 atoms): 252 s on one H100.", "HSE06 relaxations and searches for lower states under strain of the perfect supercell, in the DFT code, 5 runs (256 atoms): 242 to 463 s each on one H200.", "HSE06 relaxations and searches for lower states under strain, in the DFT code, 2 runs (257 atoms): 998 to 1,029 s each on one H200.", "DD-r²SCAN relaxation and search for lower states of the perfect supercell, in the DFT code (256 atoms): 180 s on one H100.", "DD-r²SCAN relaxation and search for lower states, in the DFT code, 2 runs (257 atoms): 155 to 160 s each on one H200.", "r²SCAN relaxation and search for lower states of the perfect supercell, in the DFT code (256 atoms): 332 s on 32 vCPUs (AMD EPYC).", "r²SCAN relaxation and search for lower states, in the DFT code, 2 runs (257 atoms): 576 to 704 s each on 32 vCPUs (AMD EPYC)."]}